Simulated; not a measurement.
{"formula": "Ag6GeO4(SeO4)", "space_group": "I4_1/amd", "property": "a calculation that gave no result", "of": {"calculation": "the vibrations' shifts with pressure"}, "method": {"name": "the vibrations' shifts with pressure, for the crystal as relaxed in r²SCAN", "program": "dft"}, "notes": ["The remaining notes are on the crystal's structure and ground state.", "r²SCAN puts Cu's and Ag's filled d levels too high, so such a compound's gap is typically 0.8 to 1.5 eV too narrow, and can close."], "structure": {"origin_choice": 2, "cell": {"a": 7.08, "c": 18.338}, "sites": [["Ag", "8e", 0, 0.25, 0.1104], ["Ag", "16f", 0.2047, 0, 0], ["Ge", "4a", 0, 0.75, 0.125], ["Se", "4b", 0, 0.25, 0.375], ["O", "16h", 0, 0.0455, 0.8201], ["O", "16h", 0, 0.0582, 0.4262]], "relaxed_in": "r²SCAN", "starting_structure": "a guess, made by putting other elements into another crystal's structure, and relaxing or resizing it with learned potentials"}, "ground_state": {"method": "r²SCAN", "program": "dft", "energy_above_hull_meV_per_atom": 0, "magnetic_order": "none"}, "notes_on_the_results": {"notes": ["It was stopped before it finished."]}, "run_times": {"this_calculation": ["r²SCAN relaxation in a fixed cell, 5 runs (32 atoms, 200 k-points): from 17 s (2 steps) to 54 s (4 steps) on 16 vCPUs, summing to 3.0 min.", "r²SCAN DFPT Γ-point phonons with their ground state, unfinished (32 atoms, 200 k-points): 5.0 h on 16 vCPUs (Intel Xeon).", "Together these used 81 vCPU-hours."]}}